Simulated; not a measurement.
{"series": "Adsorption of trimethylsilyl compounds, Me3SiX, on bare C54-TiSi₂(001)", "what_changes": "the group X", "about": "These values are gathered from the members' own records, and the series may have further members that aren't given here. A pair of members is compared in the methods that have both. The methods disagree on it if two put it in opposite orders, each by more than any stated margin, and it's otherwise too close to tell if one is within that margin. Signs are counted likewise. A percentage is null where the mean size is within the margin. Agreement between methods doesn't show that they're right.", "quantities": [{"quantity": "adsorption energy, in eV", "methods_and_checks": ["Plane-wave PAW DFT, with one adsorbate in a periodic slab's cell. A learned potential proposed the poses, r²SCAN+rVV10 relaxed the best, and the other functionals took its lowest structure, which they relaxed again on metals and left as it was elsewhere, so another form may be lower in them. Each value is for the lowest structure found in which the adsorbate stays whole, counted from the clean slab and the free adsorbate, and is negative for binding. A member that reacted in every start, or in effect in its lowest structure, is missing. Reactions weren't searched for and no barrier was calculated, so a member with no remark on a lower product may be only metastable too. Members can also differ in their cell, as each one's coverage shows, and unlike surfaces in their slab's thickness and in how fully they're ended."], "members": [{"member": "SiHMe3", "note": "0.6 per nm²; H bonded to the surface's Ti at 1.93 Å; counted from a metastable form of the clean slab; the search also met a lower product of a reaction, at -0.99 eV in r²SCAN+rVV10; its class is unchecked against measurements", "r²SCAN+rVV10": -0.89, "rev-vdW-DF2": -0.87, "optB88-vdW": -0.95}, {"member": "SiMe4", "note": "0.6 per nm²; H partly bonded to the surface's Ti at 2.40 Å; counted from a metastable form of the clean slab; its class is unchecked against measurements", "r²SCAN+rVV10": -0.71, "rev-vdW-DF2": -0.66, "optB88-vdW": -0.73}, {"member": "SiMe3F", "note": "0.6 per nm²; F bonded to the surface's Ti at 2.14 Å; counted from a metastable form of the clean slab; the search also met a lower product of a reaction, at -1.33 eV in r²SCAN+rVV10; its class is unchecked against measurements", "r²SCAN+rVV10": -0.95, "rev-vdW-DF2": -0.87, "optB88-vdW": -0.98}, {"member": "SiMe3Cl", "note": "0.6 per nm²; Cl bonded to the surface's Ti at 2.66 Å; counted from a metastable form of the clean slab; the search also met a lower product of a reaction, at -1.80 eV in r²SCAN+rVV10; its class is unchecked against measurements", "r²SCAN+rVV10": -0.84, "rev-vdW-DF2": -0.8}, {"member": "SiMe3(OH)", "note": "0.6 per nm²; O bonded to the surface's Ti at 2.14 Å; counted from a metastable form of the clean slab; its class is unchecked against measurements", "r²SCAN+rVV10": -1.33, "rev-vdW-DF2": -1.25}, {"member": "SiMe3(OMe)", "note": "0.6 per nm²; O bonded to the surface's Ti at 2.16 Å, with 2 Si–Si and 2 Si–Ti bonds of the slab opened; counted from a metastable form of the clean slab; the search also met a lower product of a reaction, at -1.51 eV in r²SCAN+rVV10; its class is unchecked against measurements", "r²SCAN+rVV10": -1.18, "rev-vdW-DF2": -1.11}, {"member": "SiMe3(NMe2)", "note": "0.6 per nm²; N bonded to the surface's Ti at 2.40 Å, with 2 Si–Si and 2 Si–Ti bonds of the slab opened; counted from a metastable form of the clean slab; its class is unchecked against measurements", "r²SCAN+rVV10": -1.13, "rev-vdW-DF2": -1.07}, {"member": "SiMe3(NHSiMe3)", "note": "0.6 per nm²; C bonded to the surface's Ti at 2.55 Å, with 5 Si–Si and 2 Si–Ti bonds of the slab opened; counted from a metastable form of the clean slab; its class is unchecked against measurements", "r²SCAN+rVV10": -1.19}], "agreement": {"margin": 0.05, "all methods": {"on_each_member's_sign": {"agree": 7, "disagree": 0}, "on_each_pair's_order": {"agree": 18, "disagree": 0, "too_close_to_tell": 3}}, "rev-vdW-DF2 against r²SCAN+rVV10": {"on_each_member's_sign": {"agree": 7, "disagree": 0}, "on_each_pair's_order": {"agree": 18, "disagree": 0, "too_close_to_tell": 3}, "mean_difference": 0.0571, "mean_absolute_difference_as_percent_of_the_mean_size": 5.7, "mean_absolute_difference_in_changes_between_members_as_percent_of_their_mean_size": 10.1}, "optB88-vdW against r²SCAN+rVV10": {"on_each_member's_sign": {"agree": 3, "disagree": 0}, "on_each_pair's_order": {"agree": 2, "disagree": 0, "too_close_to_tell": 1}, "mean_difference": -0.0367, "mean_absolute_difference_as_percent_of_the_mean_size": 4.3, "mean_absolute_difference_in_changes_between_members_as_percent_of_their_mean_size": 16.7}}}]}